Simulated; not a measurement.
{"formula": "Y4PdAl", "space_group": "F-43m", "property": "orbital make-up of the electronic states", "method": {"name": "r²SCAN, with Löwdin's projections of the states", "program": "our DFT code", "known_error": "In our tests on 61 crystals, our DFT code and VASP agreed within 0.05 eV on a centre and 1 point on a share nine times in ten, but another choice of orbitals often changes a share by 10 to 60% of itself, and typically moves a centre by 0.1 eV, or by 0.3 for an early metal's d and 0.7 for a metal's p."}, "notes": ["Our DFT code projects the states on free atoms' orbitals, made orthogonal by Löwdin's method, and our own script averages over energy, so counts and shares are approximate.", "A shell's centre is the mean energy of the middle 80% of its filled states, over all its element's atoms, and its marks are the means around their 10% and 90% points. Its count includes its share of the bonds, so a formally empty shell has one too.", "Energies are from the Fermi level, and states are counted down to −12 eV, or −17 for Y 4d and Al 3p. A shell may have gaps between its marks, so its centre is a mean and needn't be a level. Weight in a distant band can pull a mark far out, and the centre too.", "Densities of states are of both spins, and are converged to about 5%, except beside narrow peaks and in dips. Those at the Fermi level are averaged over about 0.1 eV, so beside a steep edge they take in its tail.", "The rest of the states lies in shells that aren't named, such as most elements' outer s, or in no orbital, as between the atoms. Most metals' empty p shells aren't projected on, so their neighbours' counts and shares take in part of that weight.", "The d shell of Y is wide enough to take in part of the neighbours' states, so its weight in the filled states and at the Fermi level can be too high."], "values": {"filled_shells": {"Y 4d": {"electrons_per_atom": 2.0, "centre_eV": -1.51, "lower_mark_eV": -4.0, "upper_mark_eV": -0.3}, "Pd 4d": {"electrons_per_atom": 9.2, "centre_eV": -3.81, "lower_mark_eV": -4.2, "upper_mark_eV": -3.3}, "Al 3p": {"electrons_per_atom": 2.4, "centre_eV": -2.14, "lower_mark_eV": -5.0, "upper_mark_eV": -0.6}}, "states_at_the_fermi_level_per_eV_per_atom": 0.95, "mean_states_per_eV_per_atom_in_ranges_from_the_fermi_level": {"−1.5 to 0 eV": 0.74, "−0.3 to 0 eV": 0.64, "0 to 0.3 eV": 1.12, "0 to 1.5 eV": 1.07}, "shares_at_the_fermi_level_percent": {"Y 4d": 75, "Al 3p": 7, "Pd 4d": 2, "the rest": 16}, "states_at_the_fermi_level_per_eV_per_atom_of_its_element": {"Y 4d": 1.07, "Pd 4d": 0.14, "Al 3p": 0.37}}, "structure": {"cell": {"a": 13.625}, "sites": [["Y", "16e", 0.1054, 0.1054, 0.1054], ["Y", "24f", 0.3149, 0, 0], ["Y", "24g", 0.5576, 0.25, 0.25], ["Pd", "16e", 0.8946, 0.8946, 0.8946], ["Al", "16e", 0.3282, 0.3282, 0.3282]], "relaxed_in": "r²SCAN", "starting_structure": "a guess, made by putting other elements into another crystal's structure, and relaxing or resizing it with learned potentials"}, "ground_state": {"method": "r²SCAN", "program": "our DFT code", "energy_above_hull_meV_per_atom": 0, "magnetic_order": "none"}, "notes_on_the_results": {"notes": ["Within 1.5 eV of the Fermi level the density of states, per eV and atom and averaged over about 0.1 eV, is highest (1.36) at +1.45 eV. Within 1.5 eV of the Fermi level it is lowest (0.43) at −1.40 eV."]}, "run_times": {"this_property": ["Our DFT code, r²SCAN single point with density of states (24 atoms, 5×5×5 k-mesh, 9×9×9 k-mesh for the density of states): 65 s on 16 vCPUs (AMD EPYC)."]}}